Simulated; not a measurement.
{"reaction": "WCl2I3 + HI → WClI4 + HCl", "what": "Protolysis in the gas: the I of HI takes the place of Cl on W, and that leaves with its H.", "about": "One reaction of two uncharged molecules in the gas. The first is a precursor for atomic layer or chemical vapour deposition, a fragment of one or the product of its earlier exchanges, and the other a co-reactant, etchant, by-product or radical that it may meet. Such reactions run where doses overlap, and are only analogues of those on a surface. The reaction was listed by rule, so the same pair may react faster in another way, and its molecules may never have been made. Each is taken as a monomer, though some, such as BH3 and many of Al's, dimerise. Formulas show which atoms are joined, and no multiple bonds.", "method": {"program": "PySCF 2.15.1, in Gaussian basis sets with density fitting. Elements beyond Kr have scalar-relativistic core potentials, and lighter ones no relativity.", "search": "The learned potential OrbMol-v2 searched each molecule's shapes, conformers and spins. It sought the path from random guesses with the bonds half made, and by drawing the free molecules together, and followed each saddle down on both sides. Isomers of one complex are taken to interconvert freely.", "structures": "The lowest few forms of each molecule and the lowest path's saddles were relaxed in ωB97X-D3(BJ), in def2-TZVP with def2-SVP on C and H. So were that path's intermediates, and the reactants' complex and the deepest one where the potential binds them by over 34 kJ/mol, in one whole spin. That functional also gave the harmonic vibrations (by finite differences), the dipoles, the Mayer bond orders and the Hirshfeld charges, whose free atoms are spherical, spin-restricted Hartree–Fock ones.", "energies": "Single points on those structures in def2-TZVPD, with no counterpoise correction. ωB97M-V is the main method, and each molecule has the spin that is lowest in it. Open shells are unrestricted, and so is a singlet saddle, pair's complex or molecule with a partly filled d shell, where ωB97X-D3(BJ) finds that lower. Those states were tested for stability only in that functional, from which the others start. The d⁰ molecules of Cr, Ru and Os were tested too, unless a doubt says otherwise, but are taken as open shells only where all four functionals prefer that by 8 kJ/mol or more, since exact exchange favours it. Other singlet molecules are restricted and untested. r²SCAN has no exact exchange, and usually puts barriers too low. Spin–orbit coupling is left out, but for the levels of free O, OH and halogen atoms, which are from separate first-order PBE0 runs in our DFT code.", "CCSD(T)": "On restricted Hartree–Fock orbitals with a frozen core, in def2-TZVPP, plus MP2's change on going to def2-QZVPP. It isn't extrapolated to a complete basis. Transition metals' outer s and p shells, and the d shells of Ga to Br and In to I, are correlated in these valence bases with no counterpoise correction, which overbinds their saddles and complexes (by up to 26 kJ/mol, or 39%, in a few tests in MP2).", "thermal_terms": "Ideal gases at 1 bar, of rigid rotors with unscaled harmonic vibrations, each in one conformer. The entropy of modes under about 100 cm⁻¹ is damped by Grimme's formula. All the methods share these terms.", "rates": "Transition-state theory from the free reactants over each saddle, with Eckart's tunnelling. That is in series with their meeting, as hard spheres 5 Å across, and with the products' parting, by detailed balance with such a meeting (or for a single product, with its falling apart at kT/h). They're forward rates, in the limit of high pressure, with any complex in a steady state. An error of 10 kJ/mol changes one eightfold at 300 °C. The shared entropies' error can be tenfold too, and isn't in the spread."}, "known_errors": ["Against measurements on small molecules, ωB97M-V missed three of our five marks. Its reaction enthalpies are off by 7 kJ/mol on average (8%) in 27 cases with no transition metal, which passed, and by 20 (24%) in 14 with one, which missed. Its 16 rates of abstraction are off threefold on average, which passed. Its 12 other rates are off twentyfold, and their changes between like cases by 106%, which missed. The worst are its only two of transition metals: Ti(NMe2)4 with NH3 is ten million times too slow, for no known reason, and Fe(CO)4 with H2, which changes spin, 20,000 times too fast. Its 20 activation energies are off by 7 kJ/mol (42%), which missed. In that order CCSD(T), which lacks that Ti case, is off by 6%, 16%, elevenfold, eightfold and 21%. Four more cases have no calculated rate. Nearly all the rates are of silanes and germanes, and none is of Mo, W, Ru, Rh or Ir, nor of an exchange between centres, a silylation, an addition to an oxo or a transfer of O.", "In 47 random cases with a rate, most of them small, a separate search from other random starts gave one over ten times higher in 1 (2%), by 300,000 times, and over ten times lower in 2.", "DFT refines only the potential's lowest saddle for a stage, unless that fails. "], "molecules": {"WCl2I3": {"spin": "doublet", "reacting_bonds": ["W–Cl 2.30 Å, order 1.11"], "charges_e": ["W +0.34"], "dipole_D": 0.73, "symmetry_number": 1}, "HI": {"spin": "singlet", "reacting_bonds": ["H–I 1.61 Å, order 0.99"], "dipole_D": 0.51, "symmetry_number": 1}, "WClI4": {"spin": "doublet", "reacting_bonds": ["W–I 2.61 Å, order 1.19"], "charges_e": ["W +0.29"], "dipole_D": 0.92, "symmetry_number": 2}, "HCl": {"spin": "singlet", "reacting_bonds": ["H–Cl 1.28 Å, order 0.99"], "dipole_D": 1.26, "symmetry_number": 1}}, "reaction_enthalpy_at_298_K_kJ_mol": {"ωB97M-V": 6.2, "PW6B95-D3(BJ)": -1.7, "PBE0-D3(BJ)": -1.1, "r²SCAN-D4": 8.4, "CCSD(T)": -5.6, "range": "14.0 kJ/mol, of values near zero", "signs": "differ"}, "of_which_zero_point_kJ_mol": 2.0, "reaction_entropy_at_298_K_J_mol_K": -9.3, "ωB97M-V_reaction_free_energy_at_1_bar_kJ_mol": {"100 °C": 9.8, "200 °C": 11.1, "300 °C": 12.4, "400 °C": 13.7}, "paths": [{"whole_spin": "doublet", "tries": 216, "path": "The lowest found. A lower one may exist.", "stages": [{"saddle_between": "the reactants' complex and the products' complex, by descents in DFT", "imaginary_mode_cm-1": "608i", "enthalpy_over_the_free_reactants_at_298_K_kJ_mol": {"ωB97M-V": 32.9, "PW6B95-D3(BJ)": 13.6, "PBE0-D3(BJ)": 9.3, "r²SCAN-D4": 13.4, "range": "23.6 kJ/mol, 136% of their mean size", "signs": "agree"}, "of_which_zero_point_kJ_mol": -2.3, "entropy_at_298_K_J_mol_K": -156.8, "parting": ["W–Cl 2.50 Å, order 0.68", "H–I 1.79 Å, order 0.60"], "forming": ["W–I 2.88 Å, order 0.59", "H–Cl 1.70 Å, order 0.31"], "charge_on_the_first_reactants_atoms_e": -0.07, "spin_on_them": 0.98, "structure_Å": "W 0.00 0.00 0.00; Cl -2.16 0.35 -1.20; Cl 0.86 -0.15 -2.09; I -1.49 -0.38 2.09; I 0.36 2.52 0.33; I 2.17 -0.74 1.17; I -0.86 -2.67 -0.65; H -1.93 -1.33 -1.18"}]}], "rates": {"°C": [100, 200, 300, 400], "log10_rate_constant_cm3_per_molecule_and_s": {"ωB97M-V": [-19.1, -18.1, -17.3, -16.8], "PW6B95-D3(BJ)": [-16.4, -15.9, -15.6, -15.3], "PBE0-D3(BJ)": [-15.8, -15.5, -15.2, -15.0], "r²SCAN-D4": [-16.4, -15.9, -15.6, -15.3], "range": [3.3, 2.6, 2.1, 1.8]}, "ωB97M-V_log10_chance_per_collision": [-9.5, -8.5, -7.8, -7.2], "ωB97M-V_limited_at_300_°C_by": "a saddle", "ωB97M-V_tunnelling_factor_at_the_highest_saddle": [1.3, 1.2, 1.1, 1.1]}, "doubts": ["An open 5d shell has strong spin–orbit coupling, which is left out, and can move these energies by tens of kJ/mol."], "run_times": ["search over shapes, conformers and spins, with the learned potential OrbMol-v2, 4 runs (2 to 6 atoms): 7 to 19 s each on 4 vCPUs (AMD EPYC, Intel Xeon).", "ωB97X-D3(BJ) relaxations and vibrations, and single points in four functionals, in PySCF, 2 runs (6 atoms): 8,155 to 10,438 s each on 16 vCPUs (Intel Xeon).", "ωB97X-D3(BJ) relaxations and vibrations, and single points in four functionals, in PySCF, 2 runs (2 atoms): 8 to 11 s each on 4 vCPUs (AMD EPYC).", "search for a reaction's path, with the learned potential OrbMol-v2, 2 runs (8 atoms): 138 to 277 s each on 16 vCPUs (AMD EPYC).", "ωB97X-D3(BJ) saddle search and vibrations, and single points in four functionals, in PySCF (8 atoms): 10,126 s on 16 vCPUs (AMD EPYC).", "CCSD(T) in a triple-zeta basis, and MP2 in that and a quadruple-zeta one, in PySCF, 2 runs (6 atoms): 8,503 to 16,058 s each on 32 vCPUs (AMD EPYC, Intel Xeon).", "CCSD(T) in a triple-zeta basis, and MP2 in that and a quadruple-zeta one, in PySCF, 2 runs (2 atoms): 4 to 5 s each on 4 vCPUs (AMD EPYC)."]}